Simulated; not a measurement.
{"formula": "FrRbAg2F5", "space_group": "P4/mmm", "property": "magnetic ground state among collinear orders", "method": {"name": "r²SCAN", "program": "dft", "known_error": "On oxides and halides that come out as metals without a U in our tests, it told rightly whether a magnet has a net moment or is an antiferromagnet in 25 of 44, and gave moments to 32 of 38 that have no magnetic order."}, "notes": ["The moments are spins alone, and a site's is that within a sphere whose radius is about 0.4 of its atom's shortest bond.", "The values with spin–orbit coupling rest on a further run, with no atom moved and the spins started along c. All the others leave it out.", "Nearly all the compounds of Fr from which the hull is built are copies of like elements' compounds, so a missing competing phase is likelier than usual.", "Without a U, r²SCAN can turn an insulating oxide or halide with moments into a metal.", "r²SCAN can give a metal moments that are too large, or that the real one lacks, and can choose the wrong order."], "caution": "Some of these results are doubtful; see the notes after them.", "structure": {"cell": {"a": 4.403, "c": 8.702}, "sites": [["Fr", "1a", 0, 0, 0], ["Rb", "1b", 0, 0, 0.5], ["Ag", "2h", 0.5, 0.5, 0.2721], ["F", "1c", 0.5, 0.5, 0], ["F", "4i", 0, 0.5, 0.2941]], "relaxed_in": "r²SCAN", "starting_structure": "a guess, made by putting other elements into another crystal's structure, with its cell estimated from like compounds, by learned potentials and a fit to DFT's volumes"}, "values": {"magnetic_order": "ferromagnetic", "kind_of_order_is_decided_in_this_method": false, "net_moment_μB_per_formula_unit": 0.23, "magnetisation_T": 0.016, "site_moments_μB": {"Ag": 0.07}, "spin_polarisation_at_fermi_level_percent": -13, "with_spin_orbit": {"net_spin_moment_μB_per_formula_unit": 0.32}, "without_it_on_the_same_k_points": {"net_spin_moment_μB_per_formula_unit": 0.33}, "list_of_orders": [{"order": "parallel spins", "energy_meV_per_magnetic_atom": 0}, {"order": "no moments", "energy_meV_per_magnetic_atom": 3.3}]}, "ground_state": {"method": "r²SCAN", "program": "dft", "energy_above_hull_meV_per_atom": 4}, "notes_on_the_results": {"notes": ["By their coarse meshes of k-points, the list's energies can be several meV off.", "The polarisation is averaged over about 0.1 eV, and is negative since it favours the minority spin.", "The magnetic order is undecided, since the lowest states are too close to rank with confidence. The values are for one of them. The pairs that F bridges at over 140° are Ag–F–Ag at 4.40 Å (170°) and 4.74 Å (180°).", "No state is clearly lower than this one, of those found from seven collinear starts. The list's distances and energies, per Ag, are from rougher runs with fewer k-points, on the structure relaxed from parallel spins. With the full k-points, and relaxed only where that promised a gain, the best other state lies 1.4 meV per Ag higher. One rougher run, whose opposed spins are slight within the atomic spheres, ended level with parallel spins, and isn't counted among the other states.", "Its states at the Fermi level have no value with spin–orbit coupling, since the ground state and the further runs with it and without it don't all have the same net moment, which may or may not be the coupling's doing."]}}